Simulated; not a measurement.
{"material": "Fm-3m TaN(100) on Ia-3 Lu₂O₃(100)", "family": "metals on semiconductors and insulators", "design": {"substrate": "Lu2O3", "film": "TaN Fm-3m", "fit": 1}, "method": "One abrupt interface between two stoichiometric slabs in vacuum, at 0 K, with the film strained to the substrate. Indices are on the axes of each space group's standard setting. Each crystal was relaxed beforehand in r²SCAN+rVV10 in VASP. The learned potential PET-MAD ranked its faces and endings, and with D3 chose the arrangement, and but for magnetic metals and some other magnets set the film's thinning and inner displacements and each slab's far face, which DFT holds as they are. r²SCAN+rVV10 in our DFT code (PAW, 480 eV, dipole correction) relaxed up to 6 Å on each side of the interface, and the same atoms of each slab alone, for up to three pairs of endings. The values are those of the pair with the highest work of separation less the cost of its two cuts, which is the potential's less what the bare slabs gain in DFT. Band edges are those of the unstrained bulk crystals in HSE06, plus any spin–orbit shift from r²SCAN in VASP, lined up by the atoms' potentials in each slab's middle, and followed to the interface along any field there.", "check_against_measurements": {"summary": "The barriers were compared with published measurements on 249 pairs, whatever face was measured and with a pair's two barriers related by its measured gap, and were 0.45 eV off for electrons and 0.53 for holes (root mean square), with the largest misses on wide gaps. Their differences between two substrates under one metal beat predicting none, though for electrons only narrowly without the gaps of over 5 eV, but those between two metals on one substrate didn't: they were 0.44 eV off against 0.38, though 70% of those measured at 0.2 eV or more had the right sign. The works were compared with those of 62 pairs, mostly from liquid drops on ceramics or glass and then raised by 28% (the median by which the solid metals' calculated surface energies exceed their liquids' measured surface tensions), and were 0.76 J/m² too high on average, most of all on nitrides, SiC and diamond, and their differences were worse than predicting none (1.04 against 0.54 J/m²). The dipole is unchecked. Where two metals' barriers were calculated to differ by 0.65 eV or more, the measured difference was typically a third of that, so a ranking of metals is the calculation's, and may not hold in real contacts. The 25 electron barriers that were calculated at 0.6 eV or less, with 1.5 eV or more for holes, were 0.5 eV too low on average. About a fifth of the library was added after this comparison: most of its magnets, ordered alloys and semimetals, every crystal of over 24 atoms, and those with Pr, Nd or a noble gas. Eleven electron barriers with those metals, seven of them Cr's, were then 0.77 eV off, or 0.43 without Cr on BN, which was 2.2 eV too low. Three more were stopped unfinished.", "properties": {"electron barrier": {"bar": "missed, with an error in a change of substrate of 0.63 eV, against a bar of 0.40 and 1.31 for predicting no change", "least_change_taken_as_resolved": "0.65 eV"}, "hole barrier": {"bar": "missed, with an error in a change of substrate of 0.80 eV, against a bar of 0.40 and 1.71 for predicting no change", "least_change_taken_as_resolved": "0.8 eV"}}, "failed": {"a barrier's change between two metals on one substrate": "an error of 0.44 eV, against a bar of 0.40 and 0.38 for predicting no change", "work of separation": "an error in a change of 1.04 J/m², against a bar of 0.45 and 0.54 for predicting no change"}}, "warnings": ["The 4f electrons of Lu are held in the core, as for a trivalent atom, by pslibrary's PAW files with an added f projector that was set by agreement with VASP.", "Only those faces of Lu₂O₃ that have small cells were tried, so it may have one of lower energy.", "Nothing tests how far the two crystals would react in time, or whether this interface could be grown. Other faces, endings or oxygen contents can give very different values."], "caution": "Some of these results are doubtful; see the notes after them.", "substrate": {"formula": "Lu2O3", "space_group": "Ia-3", "face": "(100)", "cells_in_the_ending": 1, "outer_planes_before_relaxing": "O, Lu₂ at 1.2 Å, Lu₂ at 1.6 Å, O₇ at 2.4 Å (the cut goes through a plane of O₈, and leaves it partly filled, with O)", "on_the_relaxed_bare_face": "each element's outermost atom lies at a depth of 0.0 Å for O and 1.2 Å for Lu", "hse06_gap_eV": 5.72, "r2scan_rvv10_gap_without_spin_orbit_coupling_eV": 4.64, "spin_orbit_coupling_included": true, "bare_ionisation_energy_eV": 5.88, "bare_electron_affinity_eV": 0.16}, "film": {"formula": "TaN", "space_group": "Fm-3m", "face": "(100)", "cells_in_the_ending": 1, "outer_planes_before_relaxing": "TaN, TaN at 2.2 Å", "on_the_relaxed_bare_face": "each element's outermost atom lies at a depth of 0.0 Å for N and 0.4 Å for Ta", "note": "The lattice lengths are the unstrained crystal's, and the bare levels the strained film's.", "bare_work_function_eV": 2.95}, "fit": "10 cells of TaN(100) on 1 of Lu₂O₃(100), with [021] along [001], in 104.8 Å² and 280 atoms; the film is strained by +4.3% and +4.3% in the plane and −1.6% along its normal", "values": {"electron_barrier_eV": 1.68, "hole_barrier_eV": 4.03, "work_of_separation_J_per_m2": 1.79, "shortest_distance_across_A": 1.88, "interface_dipole_eV": 1.11}, "standard_errors": {"electron_barrier_eV": 0.1, "hole_barrier_eV": 0.1, "interface_dipole_eV": 0.1}, "definitions": {"electron_barrier_eV": "The substrate's conduction edge less the Fermi level.", "hole_barrier_eV": "The Fermi level less the substrate's valence edge.", "work_of_separation_J_per_m2": "The energy to part the interface into two relaxed slabs, with the film still strained.", "shortest_distance_across_A": "The shortest distance between an atom of the substrate and one of the film.", "interface_dipole_eV": "How far joining raises the film's levels against the substrate's, from where a common vacuum level puts them.", "standard_errors": "Rough allowances for tied endings, a field in a slab, charge in r²SCAN's bands or a semimetal's gap on the k-mesh. They aren't statistical, and leave out the method's own error."}, "search": ["the learned potential PET-MAD, with D3's dispersion, relaxed 32 placings of 2 pairs of endings, and has a work of separation of 1.85 J/m² for this one", "Lu₂O₃ ends, before relaxing and in one cell of its face, in O, Lu₂ at 1.2 Å, Lu₂ at 1.6 Å, O₇ at 2.4 Å (the cut goes through a plane of O₈, and leaves it partly filled, with O)", "TaN ends, before relaxing and in one cell of its face, in TaN, TaN at 2.2 Å"], "other_endings": ["in the same DFT with Lu₂O₃ ending in O₂, Lu₂ at 1.2 Å, Lu₂ at 1.6 Å, O₆ at 2.4 Å (the cut goes through a plane of O₈, and leaves it partly filled, with O₂), which ranks 0.08 J/m² behind: electron barrier 1.80 eV, hole barrier 3.92 eV, dipole −0.93 eV and work of separation 1.65 J/m², with a bare ionisation energy of 7.80 eV for Lu₂O₃ and Ta–O nearest across (its joined cell's furthest atom, of Ta, moved 1.03 Å; less sure, for states deep in a bare slab's gap, a slab that may have changed form and an unsettled relaxation)"], "bonding": "shortest distance across 1.88 Å (Ta–O, the film's atom first); contacts within 1.17 times their covalent radii and 0.7 Å of both atoms' shortest: Ta–O 3.8 per nm² at 1.88–2.20 Å, N–Lu 4.8 per nm² at 2.27–2.90 Å, Ta–Lu 1.0 per nm² at 3.11 Å", "structure": {"cell_A": [[10.239, 0.0, 0.0], [0.0, 10.239, 0.0], [0.0, 0.0, 48.0]], "symbols": "O Lu Lu Lu Lu O O O O O O O O O O O Lu Lu Lu Lu Lu Lu Lu Lu O O O O O O O O O O O O Lu Lu Lu Lu Lu Lu Lu Lu O O O O O O O O O O O O Lu Lu Lu Lu Lu Lu Lu Lu O O O O O O O O O O O O Lu Lu Lu Lu Lu Lu Lu Lu O O O O O O O O O O O O Lu Lu Lu Lu Lu Lu Lu Lu O O O O O O O O O O O O Lu Lu Lu Lu Lu Lu Lu Lu O O O O O O O O O O O O Lu Lu Lu Lu Lu Lu Lu Lu O O O O O O O O O O O Lu Lu Lu Lu O Ta N Ta N Ta N Ta N Ta N Ta N Ta N Ta N Ta N Ta N Ta N Ta N Ta N Ta N Ta N Ta N Ta N Ta N Ta N Ta N Ta N Ta N Ta N Ta N Ta N Ta N Ta N Ta N Ta N Ta N Ta N Ta N Ta N Ta N Ta N Ta N Ta N Ta N Ta N Ta N Ta N Ta N Ta N Ta N Ta N Ta N Ta N Ta N Ta N Ta N Ta N Ta N Ta N Ta N Ta N Ta N Ta N Ta N Ta N Ta N", "substrate_atoms": 160, "positions_from_the_learned_potential_A": [[8.64, 6.4, 6.87], [4.77, 7.44, 8.08], [9.75, 7.62, 8.08], [2.53, 0.13, 8.42], [7.92, 5.1, 8.33], [1.36, 8.55, 8.81], [9.25, 3.62, 9.09], [6.37, 6.76, 9.03], [3.85, 1.58, 9.05], [3.63, 6.19, 9.14], [8.79, 9.01, 9.16], [6.96, 0.85, 9.3], [6.46, 4.0, 9.52], [1.24, 1.13, 9.61], [9.1, 6.34, 9.65], [4.07, 9.03, 9.17], [7.63, 7.8, 10.52], [7.76, 2.46, 10.26], [2.67, 2.43, 10.57], [2.55, 7.62, 10.48], [5.29, 0.43, 10.3], [10.12, 4.73, 10.63], [10.18, 9.93, 10.48], [5.22, 5.33, 10.49], [9.19, 1.22, 11.57], [4.03, 3.87, 11.54], [6.14, 9.03, 11.53], [1.13, 6.34, 11.48], [3.58, 1.1, 11.87], [1.57, 9.1, 11.79], [6.69, 6.24, 11.85], [8.69, 4.01, 11.91], [3.88, 6.68, 11.95], [6.37, 1.62, 11.94], [8.98, 8.69, 12.0], [1.26, 3.55, 11.86], [2.58, 5.12, 12.74], [7.64, 0.05, 12.73], [9.9, 2.55, 13.09], [0.33, 7.69, 13.08], [5.44, 7.68, 13.07], [4.82, 2.54, 13.08], [7.67, 5.12, 13.43], [2.56, 10.23, 13.41], [6.35, 3.56, 14.22], [3.89, 8.68, 14.22], [1.23, 1.56, 14.22], [9.01, 6.68, 14.22], [6.68, 9.13, 14.34], [8.68, 1.11, 14.34], [3.56, 4.01, 14.34], [1.56, 6.23, 14.34], [1.11, 9.01, 14.67], [6.23, 6.35, 14.67], [4.01, 1.23, 14.67], [9.13, 3.89, 14.67], [2.56, 2.56, 15.67], [2.56, 7.68, 15.67], [7.68, 7.68, 15.67], [7.68, 2.56, 15.67], [0.0, 5.46, 15.67], [5.12, 9.9, 15.67], [5.12, 4.78, 15.67], [0.0, 0.34, 15.67], [4.01, 6.35, 16.66], [9.13, 9.01, 16.66], [1.11, 3.89, 16.66], [6.23, 1.23, 16.66], [8.68, 6.23, 17.0], [6.68, 4.01, 17.0], [1.56, 1.11, 17.0], [3.56, 9.13, 17.0], [9.01, 1.56, 17.12], [1.23, 6.68, 17.12], [3.89, 3.56, 17.12], [6.35, 8.68, 17.12], [7.68, 0.0, 17.89], [2.56, 5.12, 17.89], [4.78, 7.68, 18.23], [5.46, 2.56, 18.23], [0.34, 2.56, 18.23], [9.9, 7.68, 18.23], [2.56, 0.0, 18.57], [7.68, 5.12, 18.57], [1.23, 8.68, 19.34], [9.01, 3.56, 19.34], [6.35, 6.68, 19.34], [3.89, 1.56, 19.34], [1.56, 4.01, 19.46], [3.56, 6.23, 19.46], [8.68, 9.13, 19.46], [6.68, 1.11, 19.46], [6.23, 3.89, 19.79], [1.11, 1.23, 19.79], [9.13, 6.35, 19.79], [4.01, 9.01, 19.79], [7.68, 7.68, 20.79], [7.68, 2.56, 20.79], [2.56, 2.56, 20.79], [2.56, 7.68, 20.79], [5.12, 0.34, 20.79], [0.0, 4.78, 20.79], [0.0, 9.9, 20.79], [5.12, 5.46, 20.79], [9.13, 1.23, 21.78], [4.01, 3.89, 21.78], [6.23, 9.01, 21.78], [1.11, 6.35, 21.78], [3.56, 1.11, 22.12], [1.56, 9.13, 22.12], [6.68, 6.23, 22.12], [8.68, 4.01, 22.12], [3.89, 6.68, 22.24], [6.35, 1.56, 22.24], [9.01, 8.68, 22.24], [1.23, 3.56, 22.24], [2.56, 5.11, 23.02], [7.67, 0.0, 23.02], [9.93, 2.55, 23.32], [0.33, 7.68, 23.37], [5.41, 7.71, 23.38], [4.79, 2.56, 23.32], [7.73, 5.19, 23.68], [2.61, 10.17, 23.68], [6.38, 3.63, 24.33], [3.92, 8.66, 24.7], [1.28, 1.49, 24.36], [8.99, 6.76, 24.76], [6.64, 9.18, 24.81], [8.68, 1.12, 24.51], [3.56, 3.97, 24.56], [1.58, 6.23, 24.64], [1.14, 8.95, 24.9], [6.25, 6.41, 24.89], [4.12, 1.16, 24.95], [9.19, 3.94, 24.89], [2.6, 2.45, 25.86], [2.51, 7.7, 26.16], [7.54, 7.74, 26.05], [7.69, 2.62, 25.75], [0.14, 5.46, 25.94], [5.03, 9.92, 26.18], [5.14, 4.84, 25.81], [10.23, 0.24, 25.8], [3.99, 6.28, 26.86], [8.99, 9.04, 26.88], [1.18, 3.83, 26.82], [6.3, 1.26, 27.03], [6.81, 4.16, 27.08], [1.5, 1.02, 27.06], [3.35, 9.31, 27.66], [9.0, 1.65, 27.14], [1.27, 6.54, 27.49], [4.07, 3.43, 27.27], [6.29, 8.78, 28.0], [7.85, 0.09, 28.07], [2.71, 5.01, 27.97], [5.79, 2.87, 28.31], [0.38, 2.3, 28.22], [2.06, 3.23, 29.17], [7.07, 6.77, 40.84], [8.12, 4.71, 41.13], [8.33, 4.64, 38.89], [7.31, 6.68, 38.8], [7.0, 6.79, 36.67], [8.0, 4.75, 36.7], [8.22, 4.96, 34.55], [7.11, 7.01, 34.54], [6.98, 6.96, 32.37], [8.22, 5.08, 32.49], [8.27, 5.11, 30.52], [7.27, 6.94, 30.07], [8.09, 9.85, 40.84], [9.14, 7.79, 41.13], [9.35, 7.71, 38.89], [8.34, 9.75, 38.8], [8.02, 9.86, 36.67], [9.03, 7.82, 36.7], [9.32, 7.79, 34.56], [8.17, 9.78, 34.58], [8.15, 10.16, 32.42], [8.91, 8.05, 32.46], [9.24, 7.86, 30.43], [8.08, 9.95, 30.28], [9.12, 2.68, 40.84], [10.17, 0.62, 41.13], [0.14, 0.55, 38.89], [9.36, 2.58, 38.8], [9.05, 2.69, 36.67], [10.05, 0.65, 36.7], [10.09, 0.82, 34.59], [9.24, 2.99, 34.46], [9.76, 2.59, 32.36], [0.06, 0.49, 32.51], [0.07, 0.22, 30.47], [9.45, 3.31, 30.22], [4.0, 7.8, 40.84], [5.05, 5.74, 41.13], [5.26, 5.67, 38.89], [4.24, 7.7, 38.8], [3.93, 7.81, 36.67], [4.93, 5.77, 36.7], [5.26, 5.64, 34.55], [4.16, 7.64, 34.55], [4.2, 7.91, 32.4], [5.04, 5.77, 32.46], [5.3, 5.89, 30.42], [4.05, 7.77, 30.18], [5.02, 0.63, 40.84], [6.07, 8.81, 41.13], [6.28, 8.74, 38.89], [5.26, 0.54, 38.8], [4.95, 0.65, 36.67], [5.95, 8.84, 36.7], [5.96, 8.97, 34.48], [5.14, 0.85, 34.53], [4.9, 0.46, 32.32], [6.2, 8.99, 32.28], [6.0, 8.67, 30.08], [4.69, 0.46, 30.14], [6.04, 3.7, 40.84], [7.1, 1.64, 41.13], [7.31, 1.57, 38.89], [6.29, 3.61, 38.8], [5.98, 3.72, 36.67], [6.98, 1.67, 36.7], [7.32, 1.68, 34.46], [6.35, 3.66, 34.48], [5.92, 3.66, 32.36], [6.7, 1.59, 32.3], [7.84, 2.05, 30.58], [6.48, 3.9, 30.29], [0.93, 8.82, 40.84], [1.98, 6.76, 41.13], [2.19, 6.69, 38.89], [1.17, 8.73, 38.8], [0.86, 8.84, 36.67], [1.86, 6.79, 36.7], [2.02, 6.95, 34.57], [0.99, 9.04, 34.57], [0.96, 8.73, 32.43], [2.24, 6.81, 32.45], [1.95, 6.9, 30.42], [1.05, 8.68, 30.03], [1.95, 1.65, 40.84], [3.0, 9.83, 41.13], [3.21, 9.76, 38.89], [2.19, 1.56, 38.8], [1.88, 1.67, 36.67], [2.88, 9.87, 36.7], [3.24, 9.77, 34.58], [2.2, 1.52, 34.55], [2.06, 1.45, 32.38], [2.9, 9.68, 32.43], [3.08, 9.51, 29.48], [1.95, 0.92, 30.11], [2.97, 4.73, 40.84], [4.02, 2.67, 41.13], [4.23, 2.59, 38.89], [3.22, 4.63, 38.8], [2.9, 4.74, 36.67], [3.91, 2.7, 36.7], [4.1, 2.83, 34.51], [3.07, 4.97, 34.55], [3.16, 4.59, 32.38], [4.11, 2.54, 32.28], [3.42, 2.26, 30.31], [3.26, 5.1, 30.28], [10.14, 5.75, 40.84], [0.95, 3.69, 41.13], [1.16, 3.62, 38.89], [0.14, 5.66, 38.8], [10.07, 5.77, 36.67], [0.84, 3.72, 36.7], [1.24, 3.61, 34.53], [0.13, 5.74, 34.61], [10.21, 6.13, 32.5], [0.95, 4.27, 32.56], [1.05, 4.24, 30.54], [10.21, 6.02, 30.2]], "relaxed_positions_A": [[8.64, 6.4, 6.87], [4.77, 7.44, 8.08], [9.75, 7.62, 8.08], [2.53, 0.13, 8.42], [7.92, 5.1, 8.33], [1.36, 8.55, 8.81], [9.25, 3.62, 9.09], [6.37, 6.76, 9.03], [3.85, 1.58, 9.05], [3.63, 6.19, 9.14], [8.79, 9.01, 9.16], [6.96, 0.85, 9.3], [6.46, 4.0, 9.52], [1.24, 1.13, 9.61], [9.1, 6.34, 9.65], [4.07, 9.03, 9.17], [7.63, 7.8, 10.52], [7.76, 2.46, 10.26], [2.67, 2.43, 10.57], [2.55, 7.62, 10.48], [5.29, 0.43, 10.3], [10.12, 4.73, 10.63], [10.18, 9.93, 10.48], [5.22, 5.33, 10.49], [9.19, 1.22, 11.57], [4.03, 3.87, 11.54], [6.14, 9.03, 11.53], [1.13, 6.34, 11.48], [3.58, 1.1, 11.87], [1.57, 9.1, 11.79], [6.69, 6.24, 11.85], [8.69, 4.01, 11.91], [3.88, 6.68, 11.95], [6.37, 1.62, 11.94], [8.98, 8.69, 12.0], [1.26, 3.55, 11.86], [2.58, 5.12, 12.74], [7.64, 0.05, 12.73], [9.9, 2.55, 13.09], [0.33, 7.69, 13.08], [5.44, 7.68, 13.07], [4.82, 2.54, 13.08], [7.67, 5.12, 13.43], [2.56, 10.23, 13.41], [6.35, 3.56, 14.22], [3.89, 8.68, 14.22], [1.23, 1.56, 14.22], [9.01, 6.68, 14.22], [6.68, 9.13, 14.34], [8.68, 1.11, 14.34], [3.56, 4.01, 14.34], [1.56, 6.23, 14.34], [1.11, 9.01, 14.67], [6.23, 6.35, 14.67], [4.01, 1.23, 14.67], [9.13, 3.89, 14.67], [2.56, 2.56, 15.67], [2.56, 7.68, 15.67], [7.68, 7.68, 15.67], [7.68, 2.56, 15.67], [0.0, 5.46, 15.67], [5.12, 9.9, 15.67], [5.12, 4.78, 15.67], [0.0, 0.34, 15.67], [4.01, 6.35, 16.66], [9.13, 9.01, 16.66], [1.11, 3.89, 16.66], [6.23, 1.23, 16.66], [8.68, 6.23, 17.0], [6.68, 4.01, 17.0], [1.56, 1.11, 17.0], [3.56, 9.13, 17.0], [9.01, 1.56, 17.12], [1.23, 6.68, 17.12], [3.89, 3.56, 17.12], [6.35, 8.68, 17.12], [7.68, 0.0, 17.89], [2.56, 5.12, 17.89], [4.78, 7.68, 18.23], [5.46, 2.56, 18.23], [0.34, 2.56, 18.23], [9.9, 7.68, 18.23], [2.56, 0.0, 18.57], [7.68, 5.12, 18.57], [1.23, 8.68, 19.34], [9.01, 3.56, 19.34], [6.35, 6.68, 19.34], [3.89, 1.56, 19.34], [1.56, 4.01, 19.46], [3.56, 6.23, 19.46], [8.68, 9.13, 19.46], [6.68, 1.11, 19.46], [6.23, 3.89, 19.79], [1.11, 1.23, 19.79], [9.13, 6.35, 19.79], [4.01, 9.01, 19.79], [7.68, 7.68, 20.79], [7.68, 2.56, 20.79], [2.56, 2.56, 20.79], [2.56, 7.68, 20.79], [5.12, 0.34, 20.79], [0.0, 4.78, 20.79], [0.0, 9.9, 20.79], [5.12, 5.46, 20.79], [9.13, 1.23, 21.78], [4.01, 3.89, 21.78], [6.23, 9.01, 21.78], [1.11, 6.35, 21.78], [3.56, 1.11, 22.12], [1.56, 9.13, 22.12], [6.68, 6.23, 22.12], [8.68, 4.01, 22.12], [3.89, 6.68, 22.24], [6.35, 1.56, 22.24], [9.01, 8.68, 22.24], [1.23, 3.56, 22.24], [2.56, 5.11, 22.99], [7.67, 0.01, 22.99], [9.92, 2.56, 23.3], [0.35, 7.69, 23.37], [5.43, 7.7, 23.37], [4.78, 2.55, 23.31], [7.73, 5.19, 23.68], [2.62, 10.17, 23.69], [6.37, 3.64, 24.29], [3.93, 8.65, 24.67], [1.27, 1.48, 24.31], [9.0, 6.76, 24.73], [6.64, 9.17, 24.73], [8.68, 1.13, 24.46], [3.55, 3.96, 24.51], [1.59, 6.24, 24.6], [1.17, 8.95, 24.88], [6.26, 6.41, 24.87], [4.09, 1.16, 24.91], [9.19, 3.96, 24.86], [2.59, 2.44, 25.81], [2.54, 7.69, 26.13], [7.53, 7.78, 26.01], [7.69, 2.63, 25.71], [0.16, 5.48, 25.9], [5.06, 9.92, 26.13], [5.14, 4.82, 25.77], [10.23, 0.26, 25.75], [3.96, 6.24, 26.78], [8.98, 9.07, 26.78], [1.19, 3.84, 26.73], [6.32, 1.28, 26.9], [6.79, 4.13, 27.0], [1.49, 1.06, 27.02], [3.39, 9.32, 27.58], [9.02, 1.66, 27.03], [1.3, 6.52, 27.44], [4.06, 3.41, 27.16], [6.32, 8.82, 27.84], [7.86, 0.13, 27.98], [2.71, 4.95, 27.9], [5.76, 2.86, 28.23], [0.36, 2.34, 28.14], [2.01, 3.24, 29.11], [7.08, 6.81, 40.74], [8.13, 4.75, 41.03], [8.34, 4.68, 38.8], [7.32, 6.72, 38.7], [7.01, 6.83, 36.58], [8.01, 4.78, 36.61], [8.0, 4.73, 34.41], [7.2, 6.97, 34.43], [6.93, 7.01, 32.25], [8.2, 5.18, 32.34], [8.21, 5.11, 30.37], [7.28, 6.98, 29.95], [8.1, 9.89, 40.74], [9.15, 7.83, 41.03], [9.36, 7.75, 38.8], [8.34, 9.79, 38.7], [8.03, 9.9, 36.58], [9.03, 7.86, 36.61], [9.31, 7.99, 34.47], [7.89, 9.8, 34.46], [8.13, 10.11, 32.32], [8.82, 8.02, 32.33], [9.25, 7.92, 30.31], [8.01, 9.91, 30.19], [9.12, 2.72, 40.74], [10.18, 0.66, 41.03], [0.15, 0.59, 38.8], [9.37, 2.62, 38.7], [9.05, 2.73, 36.58], [10.06, 0.69, 36.61], [9.98, 0.65, 34.48], [9.33, 2.88, 34.42], [9.68, 2.61, 32.33], [0.01, 0.49, 32.4], [0.09, 0.21, 30.4], [9.35, 3.35, 30.1], [4.0, 7.84, 40.74], [5.06, 5.78, 41.03], [5.27, 5.71, 38.8], [4.25, 7.74, 38.7], [3.94, 7.85, 36.58], [4.94, 5.81, 36.61], [5.35, 5.66, 34.5], [4.02, 7.52, 34.48], [4.15, 7.88, 32.39], [5.04, 5.63, 32.37], [5.27, 6.01, 30.36], [4.04, 7.86, 30.16], [5.03, 0.67, 40.74], [6.08, 8.85, 41.03], [6.29, 8.78, 38.8], [5.27, 0.58, 38.7], [4.96, 0.68, 36.58], [5.96, 8.88, 36.61], [5.87, 8.81, 34.38], [5.15, 0.73, 34.45], [4.8, 0.74, 32.29], [6.06, 9.12, 32.17], [6.07, 8.68, 30.02], [4.66, 0.6, 30.09], [6.05, 3.74, 40.74], [7.1, 1.68, 41.03], [7.31, 1.61, 38.8], [6.3, 3.65, 38.7], [5.98, 3.76, 36.58], [6.99, 1.71, 36.61], [7.33, 1.74, 34.42], [5.97, 3.51, 34.48], [6.41, 3.73, 32.31], [6.77, 1.59, 32.25], [7.84, 2.03, 30.44], [6.45, 4.0, 30.13], [0.93, 8.86, 40.74], [1.98, 6.8, 41.03], [2.19, 6.73, 38.8], [1.18, 8.77, 38.7], [0.86, 8.88, 36.58], [1.87, 6.83, 36.61], [1.93, 6.92, 34.45], [1.08, 9.02, 34.46], [1.02, 8.74, 32.35], [2.24, 6.78, 32.34], [1.87, 6.8, 30.34], [1.16, 8.67, 29.93], [1.96, 1.69, 40.74], [3.01, 9.87, 41.03], [3.22, 9.8, 38.8], [2.2, 1.6, 38.7], [1.89, 1.71, 36.58], [2.89, 9.9, 36.61], [3.2, 9.72, 34.5], [1.92, 1.39, 34.5], [1.98, 1.4, 32.34], [2.96, 9.66, 32.3], [3.12, 9.59, 29.43], [1.98, 0.94, 30.1], [2.98, 4.77, 40.74], [4.03, 2.71, 41.03], [4.24, 2.63, 38.8], [3.22, 4.67, 38.7], [2.91, 4.78, 36.58], [3.91, 2.74, 36.61], [3.9, 2.62, 34.31], [3.1, 4.82, 34.46], [3.06, 4.57, 32.31], [4.44, 2.94, 32.14], [3.42, 2.37, 30.34], [3.27, 5.08, 30.2], [10.15, 5.79, 40.74], [0.96, 3.73, 41.03], [1.17, 3.66, 38.8], [0.15, 5.7, 38.7], [10.08, 5.8, 36.58], [0.84, 3.76, 36.61], [1.27, 3.52, 34.42], [-0.2, 5.92, 34.52], [10.2, 6.18, 32.38], [0.84, 4.29, 32.54], [1.0, 4.21, 30.52], [10.14, 6.01, 30.04]], "largest_force_eV_per_A": 0.567}, "notes_on_the_results": {"known_limit": "Against measurements of liquid metals on crystals with a gap, this method's works of separation did worse than predicting no change. They are those of ideal, clean faces, and can be many times the measured ones, above all on diamond, SiC and nitrides. Where our DFT code holds a lanthanide's 4f shell in the core, it uses pslibrary's PAW files with an added f projector. That projector was set by agreement with VASP, so a repeat in VASP isn't wholly independent. ", "warnings": ["The slab of Lu₂O₃ carries a field, by which its levels are put 0.67 eV lower at the interface than in its middle. The values are less sure for that.", "Alone, the slab of Lu₂O₃ has states deep in its gap, as a face that isn't fully reconstructed does. Its bare levels, the dipole and the work may therefore be far from a real surface's, and so may the line-up where the crystals hardly bond.", "In the joined cell, through much of the slab of TaN, some distances between neighbours have changed by about 0.3 Å beyond any strain, so it may no longer have the structure that is named.", "Relaxation hadn't settled in the joined cell (0.57 eV/Å)."]}, "run_times": ["structure search with the learned potential PET-MAD and D3 (280 atoms): 755 s on 16 vCPUs (Intel Xeon).", "r²SCAN+rVV10 potentials and edges of a bulk crystal in our DFT code (40 atoms): 13 s on 16 vCPUs (AMD EPYC).", "HSE06 band edges of a bulk crystal in our DFT code (40 atoms): 102 s on 60 vCPUs (AMD EPYC).", "r²SCAN+rVV10 relaxation of a slab in our DFT code, 8 runs (160 to 280 atoms): 1,103 to 18,258 s each on 16 vCPUs (Intel Xeon).", "r²SCAN+rVV10 single point of a slab in our DFT code, 2 runs (280 atoms): 4,908 to 8,839 s each on 60 vCPUs (Intel Xeon).", "r²SCAN+rVV10 single point of a slab in our DFT code, 2 runs (160 atoms): 2,309 to 2,456 s each on 16 vCPUs (Intel Xeon).", "r²SCAN+rVV10 relaxation of a slab in our DFT code, 3 runs (120 atoms): 301 to 1,177 s each on 16 vCPUs (Intel Xeon).", "r²SCAN+rVV10 single point of a slab in our DFT code (120 atoms): 123 s on 16 vCPUs (AMD EPYC)."]}